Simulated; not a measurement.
{"material": "Cmcm ScGe(010) on P6₃/mmc WS₂(0001)", "family": "metals on semiconductors and insulators", "design": {"substrate": "WS2", "film": "ScGe", "fit": 1}, "method": "One abrupt interface between two stoichiometric slabs in vacuum, at 0 K, with the film strained to the substrate. Indices are on the axes of each space group's standard setting. Each crystal was relaxed beforehand in r²SCAN+rVV10 in VASP. The learned potential PET-MAD ranked its faces and endings, and with D3 chose the arrangement, and but for magnetic metals and some other magnets set the film's thinning and inner displacements and each slab's far face, which DFT holds as they are. r²SCAN+rVV10 in our DFT code (PAW, 480 eV, dipole correction) relaxed up to 6 Å on each side of the interface, and the same atoms of each slab alone, for up to three pairs of endings. The values are those of the pair with the highest work of separation less the cost of its two cuts, which is the potential's less what the bare slabs gain in DFT. Band edges are those of the unstrained bulk crystals in HSE06, plus any spin–orbit shift from r²SCAN in VASP, lined up by the atoms' potentials in each slab's middle, and followed to the interface along any field there.", "check_against_measurements": {"summary": "The barriers were compared with published measurements on 249 pairs, whatever face was measured and with a pair's two barriers related by its measured gap, and were 0.45 eV off for electrons and 0.53 for holes (root mean square), with the largest misses on wide gaps. Their differences between two substrates under one metal beat predicting none, though for electrons only narrowly without the gaps of over 5 eV, but those between two metals on one substrate didn't: they were 0.44 eV off against 0.38, though 70% of those measured at 0.2 eV or more had the right sign. The works were compared with those of 62 pairs, mostly from liquid drops on ceramics or glass and then raised by 28% (the median by which the solid metals' calculated surface energies exceed their liquids' measured surface tensions), and were 0.76 J/m² too high on average, most of all on nitrides, SiC and diamond, and their differences were worse than predicting none (1.04 against 0.54 J/m²). The dipole is unchecked. Where two metals' barriers were calculated to differ by 0.65 eV or more, the measured difference was typically a third of that, so a ranking of metals is the calculation's, and may not hold in real contacts. The 25 electron barriers that were calculated at 0.6 eV or less, with 1.5 eV or more for holes, were 0.5 eV too low on average. About a fifth of the library was added after this comparison: most of its magnets, ordered alloys and semimetals, every crystal of over 24 atoms, and those with Pr, Nd or a noble gas. Eleven electron barriers with those metals, seven of them Cr's, were then 0.77 eV off, or 0.43 without Cr on BN, which was 2.2 eV too low. Three more were stopped unfinished.", "properties": {"electron barrier": {"bar": "missed, with an error in a change of substrate of 0.63 eV, against a bar of 0.40 and 1.31 for predicting no change", "least_change_taken_as_resolved": "0.65 eV"}, "hole barrier": {"bar": "missed, with an error in a change of substrate of 0.80 eV, against a bar of 0.40 and 1.71 for predicting no change", "least_change_taken_as_resolved": "0.8 eV"}}, "failed": {"a barrier's change between two metals on one substrate": "an error of 0.44 eV, against a bar of 0.40 and 0.38 for predicting no change", "work of separation": "an error in a change of 1.04 J/m², against a bar of 0.45 and 0.54 for predicting no change"}}, "known_limit": "Against measurements of liquid metals on crystals with a gap, this method's works of separation did worse than predicting no change. They are those of ideal, clean faces, and can be many times the measured ones, above all on diamond, SiC and nitrides.", "warnings": ["Nothing tests how far the two crystals would react in time, or whether this interface could be grown. Other faces, endings or oxygen contents can give very different values."], "substrate": {"formula": "WS2", "space_group": "P6_3/mmc", "lattice_lengths_A": [3.167, 3.167, 12.419], "face": "(0001)", "cells_in_the_ending": 1, "outer_planes_before_relaxing": "S, W at 1.6 Å", "on_the_relaxed_bare_face": "each element's outermost atom lies at a depth of 0.0 Å for S and 1.6 Å for W", "hse06_gap_eV": 1.5, "r2scan_rvv10_gap_without_spin_orbit_coupling_eV": 1.11, "spin_orbit_coupling_included": true, "bare_ionisation_energy_eV": 5.46, "bare_electron_affinity_eV": 3.95}, "film": {"formula": "ScGe", "space_group": "Cmcm", "lattice_lengths_A": [4.009, 10.064, 3.758], "face": "(010)", "cells_in_the_ending": 1, "outer_planes_before_relaxing": "Sc, Ge at 0.5 Å, Ge at 2.3 Å, Sc at 2.7 Å", "on_the_relaxed_bare_face": "each element's outermost atom lies at a depth of 0.0 Å for Sc and 0.2 Å for Ge", "note": "The lattice lengths are the unstrained crystal's, and the bare levels the strained film's.", "bare_work_function_eV": 2.87}, "fit": "4 cells of ScGe(010) on 7 of WS₂(0001), with [102] along [5-4-10], in 60.8 Å² and 132 atoms; the film is strained by +4.5% and −3.5% in the plane and −0.3% along its normal", "values": {"electron_barrier_eV": 0.42, "hole_barrier_eV": 1.08, "work_of_separation_J_per_m2": 0.79, "shortest_distance_across_A": 2.75, "interface_dipole_eV": -1.5}, "standard_errors": {}, "definitions": {"electron_barrier_eV": "The substrate's conduction edge less the Fermi level.", "hole_barrier_eV": "The Fermi level less the substrate's valence edge.", "work_of_separation_J_per_m2": "The energy to part the interface into two relaxed slabs, with the film still strained.", "shortest_distance_across_A": "The shortest distance between an atom of the substrate and one of the film.", "interface_dipole_eV": "How far joining raises the film's levels against the substrate's, from where a common vacuum level puts them."}, "search": ["the learned potential PET-MAD, with D3's dispersion, relaxed 32 placings, and has a work of separation of 1.32 J/m² for this one", "WS₂ ends, before relaxing and in one cell of its face, in S, W at 1.6 Å", "ScGe ends, before relaxing and in one cell of its face, in Sc, Ge at 0.5 Å, Ge at 2.3 Å, Sc at 2.7 Å"], "other_endings": [], "bonding": "shortest distance across 2.75 Å (Sc–S, the film's atom first); contacts within 1.17 times their covalent radii and 0.7 Å of both atoms' shortest: Sc–S 13.2 per nm² at 2.75–3.16 Å", "structure": {"cell_A": [[-1.584, 8.229, 0.0], [-6.335, -5.486, 0.0], [0.0, 0.0, 50.4]], "symbols": "S W S S W S S W S S W S S W S S W S S W S S W S S W S S W S S W S S W S S W S S W S S W S S W S S W S S W S S W S S W S S W S S W S S W S S W S S W S S W S S W S S W S Sc Ge Ge Sc Sc Ge Ge Sc Sc Ge Ge Sc Sc Ge Ge Sc Sc Ge Ge Sc Sc Ge Ge Sc Sc Ge Ge Sc Sc Ge Ge Sc Sc Ge Ge Sc Sc Ge Ge Sc Sc Ge Ge Sc Sc Ge Ge Sc", "substrate_atoms": 84, "positions_from_the_learned_potential_A": [[-3.17, -1.83, 6.86], [-4.75, -0.92, 8.42], [-3.17, -1.83, 9.98], [-4.75, -0.91, 13.03], [-3.17, -1.83, 14.6], [-4.75, -0.91, 16.16], [-3.17, -1.83, 19.24], [-4.75, -0.91, 20.8], [-3.17, -1.83, 22.37], [-4.75, -0.9, 25.42], [-3.16, -1.83, 26.97], [-4.72, -0.9, 28.55], [-4.75, 0.91, 6.86], [-6.34, 1.83, 8.42], [-4.75, 0.91, 9.98], [-6.33, 1.83, 13.03], [-4.75, 0.91, 14.6], [-6.33, 1.83, 16.16], [-4.75, 0.91, 19.24], [-6.33, 1.83, 20.8], [-4.75, 0.91, 22.37], [-6.34, 1.82, 25.43], [-4.75, 0.93, 27.0], [-6.35, 1.82, 28.6], [-1.58, 0.91, 6.86], [-3.17, 1.83, 8.42], [-1.58, 0.91, 9.98], [-3.17, 1.83, 13.03], [-1.58, 0.91, 14.6], [-3.17, 1.83, 16.16], [-1.58, 0.91, 19.24], [-3.17, 1.83, 20.8], [-1.58, 0.91, 22.37], [-3.16, 1.84, 25.43], [-1.56, 0.91, 26.99], [-3.13, 1.83, 28.56], [-3.17, 3.66, 6.86], [-4.75, 4.57, 8.42], [-3.17, 3.66, 9.98], [-4.75, 4.57, 13.03], [-3.17, 3.66, 14.6], [-4.75, 4.57, 16.16], [-3.17, 3.66, 19.24], [-4.75, 4.57, 20.8], [-3.17, 3.66, 22.37], [-4.75, 4.56, 25.42], [-3.17, 3.67, 27.0], [-4.77, 4.58, 28.55], [-6.33, 3.66, 6.86], [-6.34, -3.66, 8.42], [-6.33, 3.66, 9.98], [-6.33, -3.66, 13.03], [-6.33, 3.66, 14.6], [-6.33, -3.66, 16.16], [-6.33, 3.66, 19.24], [-6.33, -3.66, 20.8], [-6.33, 3.66, 22.37], [-6.33, -3.64, 25.42], [-6.35, 3.65, 26.99], [-6.32, -3.64, 28.57], [-6.33, -1.83, 6.86], [-1.58, 4.57, 8.42], [-6.33, -1.83, 9.98], [-1.58, 4.57, 13.03], [-6.33, -1.83, 14.6], [-1.58, 4.57, 16.16], [-6.33, -1.83, 19.24], [-1.58, 4.57, 20.8], [-6.33, -1.83, 22.37], [-1.58, 4.58, 25.44], [-6.32, -1.82, 27.0], [-1.57, 4.55, 28.6], [-1.58, 6.4, 6.86], [-1.58, -0.92, 8.42], [-1.58, 6.4, 9.98], [-1.58, -0.91, 13.03], [-1.58, 6.4, 14.6], [-1.58, -0.91, 16.16], [-1.58, 6.4, 19.24], [-1.58, -0.91, 20.8], [-1.58, 6.4, 22.37], [-1.57, -0.91, 25.42], [-1.6, 6.4, 27.01], [-1.62, -0.91, 28.57], [-6.79, 2.37, 43.54], [-4.21, 3.4, 43.33], [-4.81, 1.69, 41.45], [-2.24, 2.71, 40.97], [-4.81, 1.69, 38.7], [-6.19, 4.09, 38.25], [-2.83, 1.0, 36.43], [-4.21, 3.4, 35.98], [-6.78, 2.37, 33.67], [-4.21, 3.4, 33.26], [-4.81, 1.69, 31.49], [-2.25, 2.75, 30.95], [-1.64, 4.43, 43.54], [-5.4, -0.03, 43.33], [-6.0, -1.74, 41.45], [-3.42, -0.72, 40.97], [-6.0, -1.74, 38.7], [-7.38, 0.66, 38.25], [-4.02, -2.43, 36.43], [-5.4, -0.03, 35.98], [-1.64, 4.43, 33.69], [-5.4, -0.03, 33.26], [-5.98, -1.74, 31.48], [-3.43, -0.7, 30.91], [-4.02, -2.43, 43.54], [-3.03, 6.83, 43.33], [-3.62, 5.12, 41.45], [-7.38, 0.66, 40.97], [-3.62, 5.12, 38.7], [-3.42, -0.71, 38.25], [-1.64, 4.43, 36.43], [-3.03, 6.83, 35.98], [-4.02, -2.43, 33.67], [-3.02, 6.83, 33.25], [-3.65, 5.12, 31.48], [-7.4, 0.65, 30.85], [-2.83, 1.0, 43.54], [-6.59, -3.46, 43.33], [-0.85, 0.31, 41.45], [-6.19, 4.08, 40.97], [-0.85, 0.32, 38.7], [-2.23, 2.71, 38.25], [-6.79, 2.37, 36.43], [-6.59, -3.46, 35.98], [-2.83, 1.0, 33.69], [-6.59, -3.45, 33.25], [-0.85, 0.33, 31.49], [-6.21, 4.03, 30.77]], "relaxed_positions_A": [[-3.17, -1.83, 6.86], [-4.75, -0.92, 8.42], [-3.17, -1.83, 9.98], [-4.75, -0.91, 13.03], [-3.17, -1.83, 14.6], [-4.75, -0.91, 16.16], [-3.17, -1.83, 19.24], [-4.75, -0.91, 20.8], [-3.17, -1.83, 22.37], [-4.74, -0.88, 25.42], [-3.16, -1.83, 26.96], [-4.69, -0.89, 28.57], [-4.75, 0.91, 6.86], [-6.34, 1.83, 8.42], [-4.75, 0.91, 9.98], [-6.33, 1.83, 13.03], [-4.75, 0.91, 14.6], [-6.33, 1.83, 16.16], [-4.75, 0.91, 19.24], [-6.33, 1.83, 20.8], [-4.75, 0.91, 22.37], [-6.33, 1.81, 25.41], [-4.74, 0.95, 27.0], [-6.35, 1.81, 28.58], [-1.58, 0.91, 6.86], [-3.17, 1.83, 8.42], [-1.58, 0.91, 9.98], [-3.17, 1.83, 13.03], [-1.58, 0.91, 14.6], [-3.17, 1.83, 16.16], [-1.58, 0.91, 19.24], [-3.17, 1.83, 20.8], [-1.58, 0.91, 22.37], [-3.15, 1.85, 25.43], [-1.56, 0.93, 26.98], [-3.11, 1.85, 28.59], [-3.17, 3.66, 6.86], [-4.75, 4.57, 8.42], [-3.17, 3.66, 9.98], [-4.75, 4.57, 13.03], [-3.17, 3.66, 14.6], [-4.75, 4.57, 16.16], [-3.17, 3.66, 19.24], [-4.75, 4.57, 20.8], [-3.17, 3.66, 22.37], [-4.74, 4.56, 25.4], [-3.16, 3.67, 26.99], [-4.78, 4.58, 28.54], [-6.33, 3.66, 6.86], [-6.34, -3.66, 8.42], [-6.33, 3.66, 9.98], [-6.33, -3.66, 13.03], [-6.33, 3.66, 14.6], [-6.33, -3.66, 16.16], [-6.33, 3.66, 19.24], [-6.33, -3.66, 20.8], [-6.33, 3.66, 22.37], [-6.32, -3.63, 25.42], [-6.33, 3.64, 26.96], [-6.3, -3.64, 28.57], [-6.33, -1.83, 6.86], [-1.58, 4.57, 8.42], [-6.33, -1.83, 9.98], [-1.58, 4.57, 13.03], [-6.33, -1.83, 14.6], [-1.58, 4.57, 16.16], [-6.33, -1.83, 19.24], [-1.58, 4.57, 20.8], [-6.33, -1.83, 22.37], [-1.57, 4.58, 25.43], [-6.31, -1.8, 27.0], [-1.56, 4.56, 28.61], [-1.58, 6.4, 6.86], [-1.58, -0.92, 8.42], [-1.58, 6.4, 9.98], [-1.58, -0.91, 13.03], [-1.58, 6.4, 14.6], [-1.58, -0.91, 16.16], [-1.58, 6.4, 19.24], [-1.58, -0.91, 20.8], [-1.58, 6.4, 22.37], [-1.57, -0.9, 25.41], [-1.59, 6.4, 26.99], [-1.62, -0.9, 28.55], [-6.8, 2.36, 43.65], [-4.22, 3.38, 43.44], [-4.82, 1.67, 41.55], [-2.24, 2.7, 41.08], [-4.81, 1.67, 38.8], [-6.2, 4.07, 38.35], [-2.83, 0.99, 36.54], [-4.22, 3.39, 36.08], [-6.79, 2.36, 33.77], [-4.22, 3.39, 33.37], [-4.83, 1.67, 31.56], [-2.27, 2.7, 31.06], [-1.65, 4.42, 43.65], [-5.41, -0.04, 43.44], [-6.0, -1.76, 41.55], [-3.43, -0.73, 41.08], [-6.0, -1.76, 38.8], [-7.39, 0.64, 38.35], [-4.02, -2.44, 36.54], [-5.41, -0.04, 36.08], [-1.66, 4.42, 33.79], [-5.42, -0.05, 33.36], [-6.02, -1.76, 31.55], [-3.46, -0.73, 31.02], [-4.03, -2.44, 43.65], [-3.03, 6.81, 43.44], [-3.63, 5.1, 41.55], [-7.39, 0.64, 41.08], [-3.63, 5.1, 38.8], [-3.43, -0.73, 38.35], [-1.65, 4.42, 36.54], [-3.03, 6.82, 36.08], [-4.03, -2.44, 33.77], [-3.03, 6.82, 33.36], [-3.64, 5.11, 31.56], [-7.4, 0.64, 31.0], [-2.84, 0.99, 43.65], [-6.6, -3.47, 43.44], [-0.86, 0.3, 41.55], [-6.2, 4.07, 41.08], [-0.86, 0.3, 38.8], [-2.24, 2.7, 38.35], [-6.79, 2.36, 36.54], [-6.6, -3.47, 36.08], [-2.86, 0.99, 33.78], [-6.61, -3.47, 33.35], [-0.87, 0.31, 31.55], [-6.23, 4.08, 30.93]], "largest_force_eV_per_A": 0.037}, "run_times": ["structure search with the learned potential PET-MAD and D3 (132 atoms): 141 s on 16 vCPUs (Intel Xeon).", "r²SCAN+rVV10 potentials and edges of a bulk crystal in our DFT code (6 atoms): 7 s on 16 vCPUs (AMD EPYC).", "HSE06 band edges of a bulk crystal in our DFT code (6 atoms): 10 s on 16 vCPUs (AMD EPYC).", "r²SCAN+rVV10 relaxation of a slab in our DFT code, 3 runs (48 to 132 atoms): 42 to 251 s each on 16 vCPUs (Intel Xeon).", "r²SCAN+rVV10 single point of a slab in our DFT code (132 atoms): 233 s on 60 vCPUs (AMD EPYC).", "r²SCAN+rVV10 single point of a slab in our DFT code, 2 runs (48 to 84 atoms): 118 to 295 s each on 16 vCPUs (Intel Xeon)."]}